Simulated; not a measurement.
{"subject": "Diffusion of H along the Σ11 (113)[1-10] symmetric tilt boundary of Au (fcc)", "series": ["Solutes and the host's own atoms diffusing along the Σ11 (113)[1-10] symmetric tilt boundary of Au (fcc), in which the moving element changes", "Diffusion of H along grain boundaries of Au (fcc), in which the boundary changes", "Diffusion of H along the Σ11 (113)[1-10] symmetric tilt boundary of metals, in which the host changes"], "method": "Plane-wave PAW r²SCAN, at a cutoff of 510 eV, with no spin–orbit coupling, zero-point energy, tunnelling or entropy. The periodic cell has 110 sites and one defect, 8.7 Å from its images. Its size is fixed, as are the atoms at its second boundary, 13.8 Å away. The perfect crystal's cell has 108 sites, and meshes that are about as dense. A learned potential proposed the defect's forms and the hops between them, some of several atoms at once, within about 4.5 Å of the boundary. An optimiser of ours then relaxed on r²SCAN's forces the forms that might be lowest, and the forms and saddles of the lowest routes, aiming at 0.03 eV/Å, on 6 k-points and with a Gaussian smearing of 0.25 eV. Those runs had no spin. Hops in which atoms pass from site to site in a ring round the cell were left out. Each relaxed hop was traced from end to end, in steps that move no atom by more than about 0.7 Å, so a short one may have no points but its ends and its top. No frequencies were calculated. Each energy is a single point on 29 k-points, with a search for lower electronic states, extrapolated from a smearing of 0.15 eV. There the program solves a few k-points and interpolates to the rest, and the search's trials take a coarser mesh. The other methods are such single points on r²SCAN's deciding structures, on 29 k-points, scaled to their own volume of Au: PBEsol (480 eV, lengths × 0.9893) and RPBE (480 eV, lengths × 1.0183). Lengths, charges and moments are r²SCAN's. A route is a chain of hops that carries H on without end, at least partly along the named direction, and its migration barrier is its highest point over that defect's lowest form. Each activation energy counts from the lowest state in its own cell, so where the boundary binds the mover it can have a higher one than the crystal and still carry more. An activation energy adds the cost of forming that defect from the lowest state of H in the same cell, with the host's atoms taken from or given to the perfect crystal. H was made to travel only as an interstitial.", "known_errors": "In random cases without a gap, a second search, twice as hard and on another potential, changed the easiest direction's value by 0.03 eV on average (2% of the mean value), and by over 0.1 eV in 4 of 32, and the other direction's by 0.02 eV on average (1% of the mean value), and by over 0.1 eV in 3 of 32. In tests, mostly of metals' grain boundaries, a new search in a cell of about twice the area changed the easiest direction's value by 0.15 eV on average (8% of the mean value), and by over 0.1 eV in 7 of 12, and the other direction's by 0.13 eV on average (6% of the mean value), and by over 0.1 eV in 3 of 11. One ordered boundary or interface at 0 K isn't a real one, which is more disordered and has many routes.", "lab_check": "This sort missed its lab check, of activation energies in metals. Differences between guests in one metal were off by 0.41 eV, or 148% of their measured size. Differences between metals' self-diffusion were off by 0.50 eV, or 54% of their measured size. Most guests' measurements are of the triple product, which includes segregation, and were compared with the route's top over the guest in the perfect crystal. The median of three of our higher-energy boundaries stood for a polycrystal. Each was taken in its easiest direction, though a real polycrystal needs the harder ones too.", "clean_boundary": {"method": "r²SCAN", "crystal": "fcc", "sigma": 11, "disorientation_deg": 50.48, "energy_J_m2": 0.129, "excess_volume_A": 0.14, "work_of_separation_J_m2": 2.0, "roomiest_hole_radius_A": 2.22, "roomiest_hole_radius_in_the_bulk_A": 2.06, "repeat_in_coincidence_cells": 1, "found_by": "A search of 3,383 trials on interatomic potentials, ranked by the learned PET-MAD, varied the grains' slide, the boundary's number of atoms and its repeat, at the crystal's composition. r²SCAN relaxed the lowest candidates, and this is the lowest of those that ended soundly, or the simplest that ties with it."}, "in_the_perfect_crystal": [{"defect": "H on a site", "searched": {"PET-MAD": {"starts": 5, "forms": 1}, "r²SCAN": {"forms": 1}}, "forms": [{"form": "A", "H": {"neighbours_A": {"Au": [1.84, 1.84, 1.85]}, "next_atom_beyond_those_A": 3.34, "Voronoi_volume_A3": 14.7, "from_the_nearest_Au_site_A": 1.7, "Bader_charge_e": -0.03}, "over_the_lowest_form_eV": {"r²SCAN": 0.0}}], "lowest_form_over_the_lowest_state_of_H_here_eV": {"r²SCAN": 0.11, "PBEsol": 0.26, "RPBE": 0.02}}, {"defect": "H as an interstitial", "searched": {"PET-MAD": {"starts": 27, "forms": 3, "paths": 61}, "r²SCAN": {"forms": 1, "paths": 2, "further_tops_looked_at": 6}}, "forms": [{"form": "A", "H": {"neighbours_A": {"Au": [1.89, 1.9, 1.9, 1.9]}, "next_atom_beyond_those_A": 3.42, "Voronoi_volume_A3": 10.7, "Bader_charge_e": -0.04}, "over_the_lowest_form_eV": {"r²SCAN": 0.0}}], "lowest_form_over_the_lowest_state_of_H_here_eV": {"r²SCAN": 0.0, "PBEsol": 0.0, "RPBE": 0.0}, "main_hops": [{"hop": 1, "between_forms": ["A", "A"], "atoms_that_move_A": [["H", 2.06]], "H_at_the_top": {"neighbours_A": {"Au": [1.79, 1.8]}, "next_atom_beyond_those_A": 2.19, "Voronoi_volume_A3": 9.8, "Bader_charge_e": -0.01}, "top_over_its_two_ends_eV": {"r²SCAN": [0.17, 0.17]}, "top_over_the_lowest_form_eV": {"r²SCAN": 0.17}}], "lowest_route_in_any_direction": {"hops_in_a_repeat": 2, "repeat_A": 2.91, "highest_hop": 1, "migration_barrier_eV": {"r²SCAN": 0.17, "PBEsol": 0.12, "RPBE": 0.14}}}], "at_the_boundary": [{"defect": "H on a site", "searched": {"PET-MAD": {"starts": 20, "forms": 7}, "r²SCAN": {"forms": 6}}, "forms": [{"form": "A", "H": {"height_A": 0.2, "neighbours_A": {"Au": [1.72, 1.76]}, "next_atom_beyond_those_A": 3.01, "Voronoi_volume_A3": 16.5, "from_the_nearest_Au_site_A": 1.46, "Bader_charge_e": -0.01}, "over_the_lowest_form_eV": {"r²SCAN": 0.0}}, {"form": "B", "H": {"height_A": 3.45, "neighbours_A": {"Au": [1.84, 1.84, 1.85]}, "next_atom_beyond_those_A": 3.29, "Voronoi_volume_A3": 14.7, "from_the_nearest_Au_site_A": 1.75, "Bader_charge_e": -0.03}, "over_the_lowest_form_eV": {"r²SCAN": 0.07}}, {"form": "C", "H": {"height_A": 0.24, "neighbours_A": {"Au": [1.84, 1.9, 1.97]}, "next_atom_beyond_those_A": 2.5, "Voronoi_volume_A3": 14.3, "from_the_nearest_Au_site_A": 1.71, "Bader_charge_e": -0.02}, "over_the_lowest_form_eV": {"r²SCAN": 0.11}}, {"form": "D", "H": {"height_A": 0.94, "neighbours_A": {"Au": [1.77, 1.79]}, "next_atom_beyond_those_A": 2.41, "Voronoi_volume_A3": 14.7, "from_the_nearest_Au_site_A": 1.77, "Bader_charge_e": -0.0}, "over_the_lowest_form_eV": {"r²SCAN": 0.11}}, {"form": "E", "H": {"height_A": 0.2, "neighbours_A": {"Au": [1.79, 1.9, 1.9]}, "next_atom_beyond_those_A": 2.78, "Voronoi_volume_A3": 14.5, "from_the_nearest_Au_site_A": 1.58, "Bader_charge_e": -0.02}, "over_the_lowest_form_eV": {"r²SCAN": 0.12}}], "lowest_form_over_the_lowest_state_of_H_here_eV": {"r²SCAN": 0.25, "PBEsol": 0.38, "RPBE": 0.16}}, {"defect": "H as an interstitial", "searched": {"PET-MAD": {"starts": 61, "forms": 27, "paths": 975}, "r²SCAN": {"forms": 7, "paths": 6, "further_tops_looked_at": 94}}, "forms": [{"form": "A", "H": {"height_A": 0.01, "neighbours_A": {"Au": [1.8, 1.8, 1.82]}, "next_atom_beyond_those_A": 3.16, "Voronoi_volume_A3": 12.5, "Bader_charge_e": -0.03}, "over_the_lowest_form_eV": {"r²SCAN": 0.0}}, {"form": "B", "H": {"height_A": 0.67, "neighbours_A": {"Au": [1.81, 1.81, 1.93]}, "next_atom_beyond_those_A": 2.6, "Voronoi_volume_A3": 11.3, "Bader_charge_e": -0.02}, "over_the_lowest_form_eV": {"r²SCAN": 0.1}}, {"form": "C", "H": {"height_A": 0.72, "neighbours_A": {"Au": [1.81, 1.82, 1.88]}, "next_atom_beyond_those_A": 2.69, "Voronoi_volume_A3": 11.0, "Bader_charge_e": -0.02}, "over_the_lowest_form_eV": {"r²SCAN": 0.14}}, {"form": "D", "H": {"height_A": 0.93, "neighbours_A": {"Au": [1.88, 1.89, 1.91, 1.98]}, "next_atom_beyond_those_A": 2.98, "Voronoi_volume_A3": 10.8, "Bader_charge_e": -0.04}, "over_the_lowest_form_eV": {"r²SCAN": 0.16}}, {"form": "E", "H": {"height_A": 0.99, "neighbours_A": {"Au": [1.82, 1.83, 1.87]}, "next_atom_beyond_those_A": 2.64, "Voronoi_volume_A3": 10.9, "Bader_charge_e": -0.01}, "over_the_lowest_form_eV": {"r²SCAN": 0.17}}], "lowest_form_over_the_lowest_state_of_H_here_eV": {"r²SCAN": 0.0, "PBEsol": 0.0, "RPBE": 0.0}, "main_hops": [{"hop": 1, "between_forms": ["C", "D"], "atoms_that_move_A": [["H", 0.91]], "H_at_the_top": {"height_A": 0.87, "neighbours_A": {"Au": [1.83, 1.84, 1.85, 2.24]}, "next_atom_beyond_those_A": 3.1, "Voronoi_volume_A3": 11.1, "Bader_charge_e": -0.03}, "top_over_its_two_ends_eV": {"r²SCAN": [0.02, 0.0]}, "top_over_the_lowest_form_eV": {"r²SCAN": 0.16}}, {"hop": 2, "between_forms": ["A", "E"], "atoms_that_move_A": [["H", 1.36]], "H_at_the_top": {"height_A": 0.62, "neighbours_A": {"Au": [1.76, 1.76]}, "next_atom_beyond_those_A": 2.27, "Voronoi_volume_A3": 11.2, "Bader_charge_e": -0.0}, "top_over_its_two_ends_eV": {"r²SCAN": [0.19, 0.01]}, "top_over_the_lowest_form_eV": {"r²SCAN": 0.19}}, {"hop": 3, "between_forms": ["E", "D"], "atoms_that_move_A": [["H", 1.63]], "H_at_the_top": {"height_A": 0.86, "neighbours_A": {"Au": [1.79, 1.84]}, "next_atom_beyond_those_A": 2.14, "Voronoi_volume_A3": 10.8, "Bader_charge_e": -0.01}, "top_over_its_two_ends_eV": {"r²SCAN": [0.03, 0.04]}, "top_over_the_lowest_form_eV": {"r²SCAN": 0.2}}, {"hop": 4, "between_forms": ["B", "C"], "atoms_that_move_A": [["H", 2.98]], "H_at_the_top": {"height_A": 1.08, "neighbours_A": {"Au": [1.8, 1.84]}, "next_atom_beyond_those_A": 2.15, "Voronoi_volume_A3": 10.7, "Bader_charge_e": -0.01}, "top_over_its_two_ends_eV": {"r²SCAN": [0.13, 0.09]}, "top_over_the_lowest_form_eV": {"r²SCAN": 0.23}}, {"hop": 5, "between_forms": ["B", "D"], "atoms_that_move_A": [["H", 2.53]], "H_at_the_top": {"height_A": 0.32, "neighbours_A": {"Au": [1.83, 1.86, 1.86]}, "next_atom_beyond_those_A": 2.23, "Voronoi_volume_A3": 10.3, "Bader_charge_e": -0.03}, "top_over_its_two_ends_eV": {"r²SCAN": [0.14, 0.09]}, "top_over_the_lowest_form_eV": {"r²SCAN": 0.25}}], "lowest_route_along_[1-10]": {"hops_in_a_repeat": 4, "repeat_A": {"[1-10]": 2.92, "[33-2]": 0.0}, "highest_hop": 3, "migration_barrier_eV": {"r²SCAN": 0.2, "PBEsol": 0.14, "RPBE": 0.19}}, "lowest_route_along_[33-2]": {"hops_in_a_repeat": 3, "repeat_A": {"[1-10]": 1.46, "[33-2]": 4.84}, "highest_hop": 5, "migration_barrier_eV": {"r²SCAN": 0.25, "PBEsol": 0.22, "RPBE": 0.22}}}], "result": {"in the perfect crystal": {"carried_in_r²SCAN_by": "H as an interstitial", "activation_energy_eV": {"r²SCAN": 0.17, "PBEsol": 0.12, "RPBE": 0.14}}, "along [1-10]": {"carried_in_r²SCAN_by": "H as an interstitial", "activation_energy_eV": {"r²SCAN": 0.2, "PBEsol": 0.14, "RPBE": 0.19}}, "along [33-2]": {"carried_in_r²SCAN_by": "H as an interstitial", "activation_energy_eV": {"r²SCAN": 0.25, "PBEsol": 0.22, "RPBE": 0.22}}, "segregation_energy_eV_negative_if_bound": {"r²SCAN": -0.24, "PBEsol": -0.23, "RPBE": -0.21}, "easiest_top_over_the_lowest_state_in_the_perfect_crystal_eV": {"r²SCAN": -0.04, "PBEsol": -0.09, "RPBE": -0.03}, "easiest_direction_less_the_perfect_crystal_eV": {"r²SCAN": 0.03, "PBEsol": 0.02, "RPBE": 0.04}, "agreement": "In r²SCAN, PBEsol and RPBE the difference is within 0.05 eV of zero.", "with_the_segregation_energy_counted": {"about": "That difference plus the segregation energy is the change in the activation energy of the flux of H, while it's dilute and in equilibrium with the perfect crystal. A strongly bound one soon fills its sites, and then gains less.", "easiest_direction_less_the_perfect_crystal_eV": {"r²SCAN": -0.21, "PBEsol": -0.21, "RPBE": -0.17}, "agreement": "The methods agree on the sign. In r²SCAN, PBEsol and RPBE that flux has a lower activation energy along the boundary. They span 0.04 eV, or 19% of the largest."}, "log10_rates": {"about": "The common logarithm of (kT/h) exp(−E/kT), per second, with that activation energy as E. The prefactor is assumed, and entropies and correlation are left out, so it may be off by a few powers of ten.", "at_100_C": {"easiest direction": {"r²SCAN": 10.2, "PBEsol": 11.0, "RPBE": 10.3, "spread": 0.8}, "perfect crystal": {"r²SCAN": 10.6, "PBEsol": 11.3, "RPBE": 11.0, "spread": 0.7}}, "at_400_C": {"easiest direction": {"r²SCAN": 11.6, "PBEsol": 12.1, "RPBE": 11.7, "spread": 0.5}, "perfect crystal": {"r²SCAN": 11.9, "PBEsol": 12.2, "RPBE": 12.1, "spread": 0.3}}}}, "structures": {"of": "H as an interstitial, at the boundary, relaxed in r²SCAN", "cell_A": [[7.2911, 4.8364, 0.0], [-7.2911, 4.8364, 0.0], [0.0, 0.0, 27.6438]], "boundary_at_z_A": 13.82, "symbols": "Au Au Au Au Au Au Au Au Au Au Au Au Au Au Au Au Au Au Au Au Au Au Au Au Au Au Au Au Au Au Au Au Au Au Au Au Au Au Au Au Au Au Au Au Au Au Au Au Au Au Au Au Au Au Au Au Au Au Au Au Au Au Au Au Au Au Au Au Au Au Au Au Au Au Au Au Au Au Au Au Au Au Au Au Au Au Au Au Au Au Au Au Au Au Au Au Au Au Au Au Au Au Au Au Au Au Au Au Au Au H", "lowest_form_A": [[-2.19, 7.29, 0.0], [-3.65, 5.07, 1.37], [-3.65, 5.07, 26.27], [0.73, 7.29, 0.0], [-0.73, 5.07, 1.37], [-0.73, 5.07, 26.27], [2.19, 2.45, 0.0], [0.73, 0.24, 1.37], [0.73, 0.24, 26.27], [3.65, 7.29, 0.0], [2.19, 5.07, 1.37], [2.19, 5.07, 26.27], [6.56, 7.29, 0.0], [5.1, 5.07, 1.37], [5.1, 5.07, 26.27], [-0.73, 7.7, 2.51], [-2.19, 5.51, 3.83], [-2.19, 8.13, 5.02], [-3.65, 5.94, 6.3], [-0.73, 8.58, 7.5], [-2.19, 6.39, 8.79], [-2.19, 9.01, 9.98], [-3.64, 6.82, 11.3], [-0.73, 9.45, 12.45], [-2.17, 7.23, 13.83], [-0.73, 9.44, 15.21], [-3.65, 6.82, 16.36], [-2.19, 9.01, 17.68], [-2.19, 6.38, 18.87], [-0.73, 8.57, 20.15], [-3.65, 5.94, 21.35], [-2.19, 8.13, 22.63], [-2.19, 5.51, 23.82], [-0.73, 7.7, 25.14], [2.19, 7.7, 2.51], [0.73, 5.51, 3.83], [0.73, 8.14, 5.02], [-0.73, 5.94, 6.3], [2.19, 8.57, 7.5], [0.73, 6.38, 8.78], [0.72, 9.0, 9.97], [-0.74, 6.82, 11.3], [2.19, 9.36, 12.38], [0.72, 7.21, 13.83], [2.19, 9.36, 15.27], [-0.74, 6.82, 16.36], [0.72, 9.0, 17.69], [0.73, 6.37, 18.87], [2.19, 8.57, 20.15], [-0.73, 5.94, 21.35], [0.73, 8.13, 22.63], [0.73, 5.51, 23.82], [2.19, 7.7, 25.14], [3.65, 2.87, 2.51], [2.19, 0.67, 3.83], [2.19, 3.3, 5.02], [0.73, 1.11, 6.3], [3.64, 3.74, 7.51], [2.19, 1.54, 8.79], [2.19, 4.16, 9.98], [0.73, 1.98, 11.3], [3.67, 4.62, 12.45], [2.19, 2.58, 13.83], [3.67, 4.62, 15.21], [0.73, 1.98, 16.36], [2.19, 4.16, 17.67], [2.19, 1.54, 18.86], [3.64, 3.73, 20.15], [0.73, 1.1, 21.35], [2.19, 3.29, 22.63], [2.19, 0.67, 23.82], [3.64, 2.86, 25.14], [5.1, 7.7, 2.51], [3.65, 5.51, 3.83], [3.65, 8.13, 5.02], [2.19, 5.94, 6.3], [5.11, 8.58, 7.5], [3.65, 6.38, 8.78], [3.66, 9.0, 9.97], [2.19, 6.78, 11.28], [5.11, 9.45, 12.45], [3.65, 7.21, 13.83], [5.11, 9.44, 15.21], [2.19, 6.78, 16.38], [3.66, 9.0, 17.69], [3.65, 6.37, 18.87], [5.11, 8.57, 20.15], [2.19, 5.94, 21.35], [3.65, 8.13, 22.63], [3.65, 5.51, 23.82], [5.1, 7.7, 25.14], [8.02, 7.7, 2.51], [6.56, 5.51, 3.83], [6.56, 8.13, 5.02], [5.11, 5.94, 6.3], [8.02, 8.57, 7.51], [6.56, 6.39, 8.79], [6.56, 9.01, 9.98], [5.11, 6.82, 11.3], [8.0, 9.46, 12.45], [6.55, 7.23, 13.83], [8.0, 9.46, 15.21], [5.11, 6.82, 16.36], [6.56, 9.01, 17.68], [6.56, 6.38, 18.87], [8.02, 8.57, 20.15], [5.1, 5.94, 21.35], [6.56, 8.13, 22.63], [6.56, 5.51, 23.82], [8.02, 7.7, 25.14], [2.19, 0.76, 13.83]], "top_of_the_easiest_route_A": [[-2.19, 7.29, 0.0], [-3.65, 5.07, 1.37], [-3.65, 5.07, 26.27], [0.73, 7.29, 0.0], [-0.73, 5.07, 1.37], [-0.73, 5.07, 26.27], [2.19, 2.45, 0.0], [0.73, 0.24, 1.37], [0.73, 0.24, 26.27], [3.65, 7.29, 0.0], [2.19, 5.07, 1.37], [2.19, 5.07, 26.27], [6.56, 7.29, 0.0], [5.1, 5.07, 1.37], [5.1, 5.07, 26.27], [-0.73, 7.7, 2.51], [-2.19, 5.5, 3.83], [-2.19, 8.13, 5.02], [-3.65, 5.93, 6.3], [-0.73, 8.56, 7.51], [-2.19, 6.36, 8.79], [-2.19, 8.98, 9.98], [-3.65, 6.78, 11.3], [-0.74, 9.41, 12.45], [-2.19, 7.2, 13.82], [-0.67, 9.38, 15.21], [-3.64, 6.79, 16.36], [-2.18, 8.98, 17.67], [-2.18, 6.36, 18.87], [-0.73, 8.56, 20.15], [-3.64, 5.94, 21.35], [-2.19, 8.13, 22.63], [-2.19, 5.51, 23.82], [-0.73, 7.7, 25.14], [2.19, 7.7, 2.51], [0.73, 5.5, 3.83], [0.73, 8.13, 5.02], [-0.73, 5.93, 6.3], [2.19, 8.56, 7.51], [0.72, 6.36, 8.78], [0.73, 8.98, 9.98], [-0.74, 6.79, 11.3], [2.18, 9.41, 12.46], [0.7, 7.19, 13.82], [2.21, 9.42, 15.21], [-0.73, 6.78, 16.36], [0.74, 8.99, 17.68], [0.73, 6.37, 18.87], [2.19, 8.56, 20.15], [-0.73, 5.94, 21.35], [0.73, 8.13, 22.63], [0.73, 5.51, 23.81], [2.19, 7.7, 25.14], [3.64, 2.86, 2.51], [2.19, 0.67, 3.83], [2.19, 3.29, 5.02], [0.73, 1.09, 6.3], [3.64, 3.72, 7.51], [2.18, 1.52, 8.79], [2.18, 4.14, 9.97], [0.73, 1.94, 11.3], [3.63, 4.57, 12.43], [2.2, 2.36, 13.83], [3.63, 4.55, 15.2], [0.75, 1.95, 16.35], [2.19, 4.16, 17.67], [2.19, 1.54, 18.87], [3.65, 3.73, 20.15], [0.73, 1.1, 21.35], [2.19, 3.29, 22.63], [2.19, 0.67, 23.81], [3.65, 2.86, 25.14], [5.1, 7.7, 2.51], [3.64, 5.5, 3.83], [3.64, 8.13, 5.02], [2.18, 5.93, 6.3], [5.1, 8.56, 7.51], [3.64, 6.36, 8.78], [3.64, 8.98, 9.99], [2.17, 6.78, 11.28], [5.12, 9.42, 12.45], [3.57, 7.24, 13.76], [5.12, 9.43, 15.2], [2.18, 6.79, 16.36], [3.65, 8.99, 17.67], [3.65, 6.37, 18.87], [5.11, 8.56, 20.15], [2.19, 5.94, 21.35], [3.65, 8.13, 22.63], [3.65, 5.51, 23.82], [5.11, 7.7, 25.13], [8.02, 7.7, 2.51], [6.56, 5.5, 3.83], [6.56, 8.13, 5.02], [5.1, 5.93, 6.3], [8.02, 8.56, 7.5], [6.56, 6.36, 8.78], [6.56, 8.98, 9.98], [5.11, 6.79, 11.28], [8.02, 9.42, 12.45], [6.62, 7.21, 13.8], [8.01, 9.42, 15.2], [5.14, 6.79, 16.42], [6.57, 8.99, 17.67], [6.57, 6.37, 18.87], [8.03, 8.57, 20.15], [5.11, 5.94, 21.35], [6.56, 8.13, 22.63], [6.56, 5.51, 23.82], [8.02, 7.7, 25.14], [4.77, 6.29, 14.68]]}, "run_times": ["search for forms and paths on the learned potential PET-MAD, 24 runs (108 to 111 atoms): 1 to 568 s each on 8 vCPUs (AMD EPYC, AMD EPYC 9755, Intel Xeon).", "search for forms and paths on the learned potential PET-MAD, 2 runs (110 to 111 atoms): 14 to 2,171 s each on 16 vCPUs (Intel Xeon, Intel Xeon 6975P-C).", "force constants on the learned potential PET-MAD, from which DFT's optimiser starts, 16 runs (110 to 111 atoms): 25 to 90 s each on 8 vCPUs (AMD EPYC, AMD EPYC 9755, Intel Xeon).", "r²SCAN relaxations of forms, paths and saddles in the DFT code, 16 runs (110 to 111 atoms): 169 to 1,316 s each on 16 vCPUs (AMD EPYC, AMD EPYC 9755, Intel Xeon, Intel Xeon 6975P-C, Intel Xeon Platinum 8259CL).", "r²SCAN relaxations of forms, paths and saddles in the DFT code, 18 runs (110 to 111 atoms): 10 to 104 s each on one H100.", "r²SCAN single point, with a search for lower electronic states, in the DFT code, 15 runs (108 to 111 atoms): 38 to 49 s each on one H100.", "r²SCAN single point, with a search for lower electronic states, in the DFT code, 5 runs (109 to 110 atoms): 302 to 897 s each on 16 vCPUs (AMD EPYC 9755, Intel Xeon 6975P-C).", "PBEsol stresses of the perfect crystal, for its lattice, in the DFT code (1 atoms): 5 s on 16 vCPUs (AMD EPYC).", "PBEsol single point, with a search for lower electronic states, in the DFT code, 11 runs (108 to 111 atoms): 22 to 28 s each on one H100.", "PBEsol single point, with a search for lower electronic states, in the DFT code, 4 runs (109 to 110 atoms): 173 to 812 s each on 16 vCPUs (AMD EPYC 9755, Intel Xeon 6975P-C, Intel Xeon Platinum 8488C).", "RPBE stresses of the perfect crystal, for its lattice, in the DFT code (1 atoms): 8 s on 16 vCPUs (AMD EPYC).", "RPBE single point, with a search for lower electronic states, in the DFT code, 11 runs (108 to 111 atoms): 17 to 29 s each on one H100.", "RPBE single point, with a search for lower electronic states, in the DFT code, 4 runs (109 to 110 atoms): 168 to 582 s each on 16 vCPUs (AMD EPYC 9755, Intel Xeon 6975P-C).", "r²SCAN relaxations of forms, paths and saddles in the DFT code, 7 runs (108 to 109 atoms): 375 to 3,646 s each on 8 vCPUs (AMD EPYC, AMD EPYC 9755, Intel Xeon)."]}